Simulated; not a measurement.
{"film": "amorphous In–Ga oxide (In:Ga = 2:1)", "defect": "one H in an oxygen vacancy", "series": "Single H atoms in oxygen vacancies in amorphous In–Ga oxide (In:Ga = 2:1), from site to site", "method": "Plane-wave PAW DFT in our DFT code, at the one k-point (¼, ¼, ¼) and at the film's own fixed lattice. r²SCAN found the structures, with the middle of a smooth cutoff at 330 eV in the searches and then at 540 eV. HSE06, DD-PBE0 and HISS are single points at those structures, at 510 eV. DD-PBE0 has 1/ε∞ = 0.259 of exact exchange, by the film's calculated ε∞, and HISS is a double range-separated hybrid. An even number of electrons was relaxed without spin, and then tested for a lower magnetic state in r²SCAN, but in the hybrids only at saddles with a narrow gap. \"HSE06, relaxed\" is no single point, but has each structure converged again in HSE06. At each charge DFT relaxed starting structures about the site, and for a full shell that stayed there a learned potential proposed more. The lowest form at the site was taken, which needn't be the lowest in the cell. Where hops were searched, it then settled, step by step, into any lower minimum that it reaches with its electrons kept, either over less than 0.2 eV or, if that minimum is no hop away, by a way no higher than its lowest hop. Values are for the settled form unless they say otherwise. Only forms with the H on metal were searched, and a hydroxyl beside trapped electrons may lie lower. Further electrons count as the defect's if a metal within 4.2 Å of the H has a good share of them, so their trap may be a new bond beside it. Some starts at −1 moved metals or an O by 1 to 3 Å to make room for one, and how fast such a form arises is unknown. The learned potential followed up only the first round of those starts, and only where that gave a new or lower form. A hop moves an O or H by over 1.5 Å to another site, or changes what an H is bonded to. It keeps any trapped electrons at every minimum and saddle on its way, and in r²SCAN has a barrier back of at least 0.15 eV. Its barrier is r²SCAN's highest saddle over the start, with no zero-point energy or correction for images. Where it has several, those within 0.1 eV of that one were tested too, and some lower ones, as where its prefactor is large. Its rate adds the waiting time over any of them that lengthens the wait by a quarter or more in some method. An untested one may still be the slowest. A rate is along that one way, and counts no time in any minimum but the start. A hop's end may fall further. A single hop may be undone, so these aren't the activation energies of diffusion. Climbing-image nudged elastic bands (NEBs) ran towards the likeliest neighbouring minima. A saddle was sought at each hump, and any that converged was relaxed down both sides, until saddles, or NEBs with no hump, joined the two ends, or a few rounds had run. The lowest hops found are given, with each sort of end in turn. Rates are from harmonic transition-state theory with quantum modes and no thermal expansion, times Skodje and Truhlar's tunnelling factor for a parabolic barrier. A prefactor is one saddle's rate divided by exp(−barrier/kT), so it includes the zero-point energy, which the barrier leaves out. Every method's rate has r²SCAN's prefactor, in which any other mode within 15 cm⁻¹ of zero counts as 15. The modes are the whole cell's, at the lower cutoff. Structures and charges are r²SCAN's. In, Ga and Zn count as bonded to O within 2.65, 2.35 and 2.5 Å, and to H within 2.45, 2.2 and 2.25. A bond to O is broken or made if it passes that by 0.15 Å on both sides. Coordinates are in Å from the O, the vacant site, the H or the middle of two H.", "film's_making": "The film is modelled by 8 cubic, periodic and stoichiometric cells of 180 atoms, with no surface and no hydrogen of their own. A learned potential cooled each from a melt, at 10 K/ps from 1,900 to 700 K, at no pressure. r²SCAN relaxed the cells to zero pressure, though a cube keeps a shear stress of about 1 GPa, and aged them: it put a vacancy (neutral, and +2) or a proton at each O, or a hydride beside each metal atom, relaxed, undid that and relaxed again, and kept any form that was over 0.04 eV lower with no O–O or metal–metal bond. A wider search can still find lower ones. A sputtered or ALD film isn't made so, and its structure may differ.", "known_errors": "At 34 sites r²SCAN's search was repeated with twice the effort and another seed. Of their 50 lowest barriers, 37 stayed within 0.05 eV. The rest moved by a median of 24%, and three several-fold, mostly as the defect began in another form. At the full cutoff and with opposite finite differences, 12 hops' r²SCAN prefactors moved by 0.08 of a decade (root mean square; 20%), but the harmonic approximation itself wasn't tested. Converged again in cells eight times as large, in r²SCAN at the lower cutoff, 61 barriers moved by 0.10 eV (root mean square; 12% of their mean), and most where the defect rearranges the film widely. Nine more had saddles whose filled level lay over r²SCAN's conduction edge or within 0.3 eV of it, and at least four of those ionised. Even with their electrons kept at the defect, the nine fell by 25% on average (17% in HSE06 at those structures), and two by over 75%. At the same structures, 31 r²SCAN barriers differed in VASP by 0.05 eV (root mean square; 6%). Against the RPA at the same structures, 36 barriers of defects with H were on average 12% lower in r²SCAN, and 7 to 8% in HSE06 and DD-PBE0, while HISS's scattered by 12%. For 24 of bare vacancies, the root mean square difference was 5% in HSE06 and DD-PBE0, 10% in r²SCAN and 14% in HISS.", "lab_check": "We found no measured barrier or rate that is known to be this defect's, so these values are unchecked. Models of films' anneals and transistors' drift that were built on like calculations have missed their tests against measurements.", "cell": {"atoms": "In48 Ga24 O108", "side_Å": 13.19, "film's_density_g/cm³": 6.44}, "site": "cell 3, site 146 (In4), an O that was chosen at random, apart from its cell's others", "charges": [{"charge": "+1", "start": {"vacant_O_site_in_the_perfect_film": {"its_metals_(and_how_many_O_each_has)": "In at 2.13 Å (6 O), In at 2.17 Å (6 O), In at 2.19 Å (6 O), In at 2.27 Å (6 O)", "Bader_charge_e": -1.27, "electron's_potential_energy_over_the_mean_at_O_eV": 0.05}, "hydrogen_is": "H on metal", "hydrogen": [{"nearest_O_Å": 2.609, "its_metals": "In at 1.90 Å (5 O), In at 2.29 Å (5 O), In at 2.33 Å (5 O)", "Bader_charge_e": -0.48}]}, "search": "36 relaxations at neighbouring places, 26 NEBs and 32 saddles", "ionising": "It can give electrons to the conduction band, as it becomes a hydroxyl. In r²SCAN the lowest such way found has its top 1.64 eV over the start. That is only an upper bound, and has no rate, since the band lies well over its true edge at this k-point.", "hops": [{"hop": "from H on metal to a hydroxyl", "saddles_on_the_way": 1, "H_moves_Å": [2.07], "film's_change": {"furthest_move": "O by 0.36 Å", "bonds_broken": "1 In–O"}, "saddle": {"its_unstable_mode_moves_most": "H", "hydrogen": [{"nearest_O_Å": 1.463, "its_metals": "In at 1.89 Å (5 O), In at 2.36 Å (5 O)", "Bader_charge_e": -0.06}], "atoms_within_3.5_Å_of_the_moving_H_xyz": "H 0.00 0.00 0.00; O 0.96 0.35 1.05; In -1.75 0.51 -0.48; In 0.46 -1.60 1.67; O -1.13 2.18 1.05; O 2.00 0.69 -1.68; Ga -0.10 1.39 2.49; O 2.24 -1.79 -0.21; In 2.94 0.28 0.29; O -0.81 2.31 -1.77; In 1.72 -1.32 -2.25; O -2.80 -0.45 1.46; O -0.38 -0.35 3.18; O -2.14 -0.63 -2.51; In -1.47 -2.54 -1.78; In 0.14 3.46 -0.09", "imaginary_wavenumber_cm⁻¹": 1170}, "end": {"hydrogen_is": "a hydroxyl", "hydrogen": [{"nearest_O_Å": 0.973, "next_O_Å": 2.19, "between_those_O_Å": 2.8, "nearest_O's_metals": "In at 2.14 Å (6 O), Ga at 2.16 Å (5 O), In at 2.29 Å (5 O)", "Bader_charge_e": 0.55}], "trapped_electrons": {"of_the_highest_filled_level": "In with 5 O has 19% (and gains 0.68 e), In with 5 O has 8% (and gains 0.23 e)", "closest_of_those_metals": "In–In at 3.39 Å, against 3.50 in the perfect film"}}, "end_over_the_start_eV": {"r²SCAN": -0.02, "HSE06": -0.09, "DD-PBE0": -0.06, "HISS": 0.13}, "barrier_eV": {"r²SCAN": 0.87, "HSE06": 0.91, "DD-PBE0": 0.94, "HISS": 1.12, "HSE06, relaxed": 0.91}, "barrier's_range_across_methods": {"eV": 0.26, "percent_of_their_mean": 27}, "zero-point_change_eV": -0.05, "rates": {"100 °C": {"prefactor_THz": 110.0, "log10_of_the_rate_per_second": {"r²SCAN": 2.3, "HSE06": 1.7, "DD-PBE0": 1.4, "HISS": -1.1, "HSE06, relaxed": 1.7}, "range_in_decades": 3.5, "H's_rate_over_D's": 2.8}, "250 °C": {"prefactor_THz": 52.0, "log10_of_the_rate_per_second": {"r²SCAN": 5.4, "HSE06": 4.9, "DD-PBE0": 4.7, "HISS": 2.9, "HSE06, relaxed": 4.9}, "range_in_decades": 2.5, "H's_rate_over_D's": 1.9}, "400 °C": {"prefactor_THz": 40.0, "log10_of_the_rate_per_second": {"r²SCAN": 7.1, "HSE06": 6.8, "DD-PBE0": 6.6, "HISS": 5.2, "HSE06, relaxed": 6.8}, "range_in_decades": 1.9, "H's_rate_over_D's": 1.6}}, "notes": ["At the end, relaxing in HSE06 led to another structure, with a move of 0.5 Å, so that has no value."]}, {"hop": "from H on metal to a hydroxyl", "saddles_on_the_way": 1, "H_moves_Å": [2.98], "film's_change": {"furthest_move": "O by 0.49 Å", "bonds_broken": "1 In–O"}, "saddle": {"its_unstable_mode_moves_most": "H", "hydrogen": [{"nearest_O_Å": 1.495, "its_metals": "In at 1.80 Å (5 O), In at 2.28 Å (5 O)", "Bader_charge_e": -0.06}], "atoms_within_3.5_Å_of_the_moving_H_xyz": "H 0.00 0.00 0.00; O -0.77 -0.52 -1.17; In -0.02 0.89 1.56; In -0.10 -2.28 -0.17; O -2.53 0.67 0.90; O 0.74 2.68 -0.14; In 0.39 -0.23 -2.90; O 1.55 -1.89 -1.65; In -2.90 -0.58 -1.01; O 1.75 1.20 -2.31; O -0.76 -2.45 1.90; In 3.16 -1.06 -0.58; O -1.14 0.24 3.26; O 2.19 0.68 2.64", "imaginary_wavenumber_cm⁻¹": 902}, "end": {"hydrogen_is": "a hydroxyl", "hydrogen": [{"nearest_O_Å": 0.971, "next_O_Å": 2.39, "between_those_O_Å": 3.32, "nearest_O's_metals": "In at 2.15 Å (6 O), In at 2.18 Å (6 O), In at 2.39 Å (5 O)", "Bader_charge_e": 0.57}], "trapped_electrons": {"of_the_highest_filled_level": "In with 3 O has 23% (and gains 0.74 e), In with 5 O has 11% (and gains 0.33 e)", "closest_of_those_metals": "In–In at 3.02 Å, against 3.28 in the perfect film"}}, "end_over_the_start_eV": {"r²SCAN": -0.16, "HSE06": -0.26, "DD-PBE0": -0.25, "HISS": -0.18, "HSE06, relaxed": -0.26}, "barrier_eV": {"r²SCAN": 1.02, "HSE06": 0.98, "DD-PBE0": 0.99, "HISS": 1.04, "HSE06, relaxed": 0.98}, "barrier's_range_across_methods": {"eV": 0.06, "percent_of_their_mean": 6}, "zero-point_change_eV": -0.01, "rates": {"100 °C": {"prefactor_THz": 33.0, "log10_of_the_rate_per_second": {"r²SCAN": -0.3, "HSE06": 0.3, "DD-PBE0": 0.2, "HISS": -0.5, "HSE06, relaxed": 0.2}, "range_in_decades": 0.9, "H's_rate_over_D's": 2.0}, "250 °C": {"prefactor_THz": 26.0, "log10_of_the_rate_per_second": {"r²SCAN": 3.5, "HSE06": 4.0, "DD-PBE0": 3.9, "HISS": 3.4, "HSE06, relaxed": 3.9}, "range_in_decades": 0.6, "H's_rate_over_D's": 1.6}, "400 °C": {"prefactor_THz": 23.0, "log10_of_the_rate_per_second": {"r²SCAN": 5.7, "HSE06": 6.1, "DD-PBE0": 6.0, "HISS": 5.6, "HSE06, relaxed": 6.0}, "range_in_decades": 0.5, "H's_rate_over_D's": 1.5}}}, {"hop": "H moves among the metals", "saddles_on_the_way": 1, "H_moves_Å": [3.47], "film's_change": {"furthest_move": "O by 2.66 Å", "move_over_0.5_Å": "6 O and 1 In", "bonds_broken": "4 In–O and 2 Ga–O", "bonds_made": "6 In–O"}, "saddle": {"its_unstable_mode_moves_most": "O", "hydrogen": [{"nearest_O_Å": 2.198, "its_metals": "In at 1.79 Å (4 O), In at 1.94 Å (6 O)", "Bader_charge_e": -0.39}], "moving_O's_metals": "In at 2.09 Å (5 O), In at 2.17 Å (6 O)", "atoms_within_3.5_Å_of_the_moving_O_xyz": "O 0.00 0.00 0.00; In -0.31 -1.35 1.56; In -1.87 0.97 -0.49; H -2.36 -0.91 -0.49; O 2.34 -1.27 -0.41; In 1.41 -0.80 -2.20; In 2.65 0.70 0.23; O 1.81 1.24 -1.70; O -1.33 2.51 1.01; O -0.65 0.12 3.07; In -1.70 -1.95 -1.80; Ga -0.51 1.89 2.58; O -1.06 2.72 -1.72; O -2.13 -2.46 1.05; O -3.05 0.00 1.57", "imaginary_wavenumber_cm⁻¹": 132}, "end": {"hydrogen_is": "H on metal", "hydrogen": [{"nearest_O_Å": 2.403, "its_metals": "Ga at 1.57 Å (4 O), In at 2.33 Å (6 O)", "Bader_charge_e": -0.42}]}, "end_over_the_start_eV": {"r²SCAN": 0.27, "HSE06": 0.28, "DD-PBE0": 0.26, "HISS": 0.12, "HSE06, relaxed": 0.27}, "barrier_eV": {"r²SCAN": 1.81, "HSE06": 1.78, "DD-PBE0": 1.79, "HISS": 1.82, "HSE06, relaxed": 1.78}, "barrier's_range_across_methods": {"eV": 0.04, "percent_of_their_mean": 2}, "zero-point_change_eV": 0.04, "rates": {"100 °C": {"prefactor_THz": 5.0, "log10_of_the_rate_per_second": {"r²SCAN": -11.7, "HSE06": -11.4, "DD-PBE0": -11.4, "HISS": -11.9, "HSE06, relaxed": -11.4}, "range_in_decades": 0.5, "H's_rate_over_D's": 0.7}, "250 °C": {"prefactor_THz": 7.3, "log10_of_the_rate_per_second": {"r²SCAN": -4.6, "HSE06": -4.3, "DD-PBE0": -4.3, "HISS": -4.7, "HSE06, relaxed": -4.3}, "range_in_decades": 0.4, "H's_rate_over_D's": 0.8}, "400 °C": {"prefactor_THz": 8.8, "log10_of_the_rate_per_second": {"r²SCAN": -0.6, "HSE06": -0.4, "DD-PBE0": -0.4, "HISS": -0.7, "HSE06, relaxed": -0.4}, "range_in_decades": 0.3, "H's_rate_over_D's": 0.9}}}, {"hop": "H moves among the metals", "saddles_on_the_way": 1, "H_moves_Å": [3.75], "film's_change": {"furthest_move": "O by 0.81 Å", "move_over_0.5_Å": "3 O and 1 Ga", "bonds_broken": "2 Ga–O", "bonds_made": "2 In–O"}, "saddle": {"its_unstable_mode_moves_most": "H", "hydrogen": [{"nearest_O_Å": 2.23, "its_metals": "In at 1.89 Å (4 O), Ga at 2.00 Å (5 O), In at 2.37 Å (6 O)", "Bader_charge_e": -0.42}], "atoms_within_3.5_Å_of_the_moving_H_xyz": "H 0.00 0.00 0.00; In 1.15 -0.86 -1.23; Ga -0.88 -0.64 1.68; O 0.93 -1.25 1.59; O 0.63 1.14 -1.98; In 0.94 2.18 0.11; O -0.07 1.30 1.99; O -0.77 -1.39 -1.94; O -1.27 2.20 -0.23; In -1.55 0.78 -2.11; O -2.74 0.11 1.40; O -1.68 -2.45 0.93; O 2.23 -2.51 -0.68; In -2.03 2.20 1.79", "imaginary_wavenumber_cm⁻¹": 350}, "end": {"hydrogen_is": "H on metal", "hydrogen": [{"nearest_O_Å": 2.509, "its_metals": "Ga at 1.53 Å (3 O)", "Bader_charge_e": -0.37}]}, "end_over_the_start_eV": {"r²SCAN": 0.89, "HSE06": 1.04, "DD-PBE0": 1.04, "HISS": 1.17, "HSE06, relaxed": 1.03}, "barrier_eV": {"r²SCAN": 2.01, "HSE06": 2.12, "DD-PBE0": 2.14, "HISS": 2.39}, "barrier's_range_across_methods": {"eV": 0.38, "percent_of_their_mean": 17}, "zero-point_change_eV": -0.06, "rates": {"100 °C": {"prefactor_THz": 69.0, "log10_of_the_rate_per_second": {"r²SCAN": -13.4, "HSE06": -14.8, "DD-PBE0": -15.1, "HISS": -18.5}, "range_in_decades": 5.1, "H's_rate_over_D's": 1.2}, "250 °C": {"prefactor_THz": 58.0, "log10_of_the_rate_per_second": {"r²SCAN": -5.7, "HSE06": -6.7, "DD-PBE0": -6.9, "HISS": -9.3}, "range_in_decades": 3.6, "H's_rate_over_D's": 1.2}, "400 °C": {"prefactor_THz": 54.0, "log10_of_the_rate_per_second": {"r²SCAN": -1.4, "HSE06": -2.2, "DD-PBE0": -2.3, "HISS": -4.2}, "range_in_decades": 2.8, "H's_rate_over_D's": 1.2}}, "notes": ["At the saddle, relaxing in HSE06 led to another structure, with a move of 0.8 Å, so that has no value."]}], "notes": ["The search also has a saddle that r²SCAN converged from a structure to which HSE06 had carried a higher one."]}], "note_on_the_runs": "A run of rough relaxations has up to four, with the time of all and the steps of the longest.", "run_times": ["rough r²SCAN relaxations of a search, in our DFT code, 9 runs (180 atoms): 1,781 to 3,287 s each on 4 vCPUs (Intel Xeon).", "rough r²SCAN bands, with their saddles and descents, in our DFT code, 19 runs (180 atoms): 496 to 4,719 s each on 8 vCPUs (AMD EPYC, AMD EPYC 9755, Intel Xeon).", "rough r²SCAN bands, with their saddles and descents, in our DFT code, 7 runs (180 atoms): 597 to 4,683 s each on 4 vCPUs (AMD EPYC, Intel Xeon).", "r²SCAN saddle search and single point, in our DFT code, 5 runs (180 atoms): 522 to 1,067 s each on 8 vCPUs (AMD EPYC 9755, Intel Xeon).", "HSE06 saddle search and single point, in our DFT code, 4 runs (180 atoms): 29 to 103 s each on one H100.", "a rough r²SCAN saddle and its descents, in our DFT code (180 atoms): 2,675 s on 4 vCPUs (Intel Xeon).", "single points in HSE06, DD-PBE0, HISS, with the search for lower states, in our DFT code, 8 runs (180 atoms): 42 to 109 s each on one H100.", "r²SCAN relaxation and single point, in our DFT code, 4 runs (180 atoms): 411 to 960 s each on 8 vCPUs (AMD EPYC 9755, Intel Xeon).", "HSE06 relaxation and single point, in our DFT code, 4 runs (180 atoms): 23 to 28 s each on one H100.", "the whole cell's rough r²SCAN force constants, by finite differences, in our DFT code, 5 runs (180 atoms): 211 to 231 s each on one H100."]}